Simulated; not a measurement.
{"material": "R-3c Ga₂O₃(0001) on C2/m In₂Ge₂O₇(010)", "family": "junctions of semiconductors and insulators", "design": {"substrate": "In2Ge2O7", "film": "Ga2O3 R-3c", "fit": 1}, "method": "One abrupt interface between two stoichiometric slabs in vacuum, at 0 K, with the film strained to the substrate. Indices are on the axes of each space group's standard setting. Each crystal was relaxed beforehand in r²SCAN+rVV10 in VASP. The learned potential PET-MAD ranked its faces and endings, and with D3 chose the arrangement, and but for magnetic metals and some other magnets set the film's thinning and inner displacements and each slab's far face, which DFT holds as they are. r²SCAN+rVV10 in our DFT code (PAW, 480 eV, dipole correction) relaxed up to 6 Å on each side of the interface, and the same atoms of each slab alone, for up to three pairs of endings. The values are those of the pair with the highest work of separation less the cost of its two cuts, which is the potential's less what the bare slabs gain in DFT. Band edges are those of the unstrained bulk crystals in HSE06, plus any spin–orbit shift from r²SCAN in VASP, lined up by the atoms' potentials in each slab's middle, and followed to the interface along any field there.", "check_against_measurements": {"summary": "The valence offsets were compared with published measurements on 103 pairs, whatever face was measured, and the conduction offsets on 40, many of them derived from measured gaps. They were 0.91 and 0.93 eV off (root mean square). Half of the valence offsets were within 0.38 eV, but 19 missed by over 1 eV, and the worst by 3.9 eV. Sorted afterwards, those with a face that is said to be made neutral by a partly filled plane, or with a warning of a field, did no better than predicting no change, and those with a gap of over 6 eV were about 1.2 eV off. The work and the dipole are unchecked. About a fifth of the library was added after this comparison: most of its magnets, ordered alloys and semimetals, every crystal of over 24 atoms, and those with Pr, Nd or a noble gas.", "properties": {"valence offset": {"bar": "missed, with a mean error in a change of 0.92 eV, against a bar of 0.35 and 1.76 for predicting no change", "least_change_taken_as_resolved": "0.95 eV"}, "conduction offset": {"bar": "missed, with a mean error in a change of 0.70 eV, against a bar of 0.35 and 1.42 for predicting no change", "least_change_taken_as_resolved": "0.95 eV"}}}, "known_limit": "Our DFT code often warns that a k-mesh, which is shifted off Γ, lacks the crystal's symmetry. For 107 bulk crystals with that warning, the HSE06 gaps were within 0.1 eV of VASP's. Its effect on the slabs is untested.", "warnings": ["Nothing tests how far the two crystals would react in time, or whether this interface could be grown. Other faces, endings or oxygen contents can give very different values."], "substrate": {"formula": "In2Ge2O7", "space_group": "C2/m", "lattice_lengths_A": [6.693, 8.808, 4.938], "face": "(010)", "cells_in_the_ending": 1, "outer_planes_before_relaxing": "InO₂, Ge₂O₃ at 1.7 Å", "on_the_relaxed_bare_face": "each element's outermost atom lies at a depth of 0.0 Å for O, 0.2 Å for In and 1.5 Å for Ge", "hse06_gap_eV": 3.88, "r2scan_rvv10_gap_without_spin_orbit_coupling_eV": 2.72, "spin_orbit_coupling_included": true, "bare_ionisation_energy_eV": 8.25, "bare_electron_affinity_eV": 4.38}, "film": {"formula": "Ga2O3", "space_group": "R-3c", "lattice_lengths_A": [4.985, 4.985, 13.421], "face": "(0001)", "cells_in_the_ending": 1, "outer_planes_before_relaxing": "Ga, O₃ at 0.8 Å, Ga at 1.6 Å, Ga at 2.2 Å", "on_the_relaxed_bare_face": "each element's outermost atom lies at a depth of 0.0 Å for Ga and 0.1 Å for O", "note": "The lattice lengths are the unstrained crystal's, and the bare levels the strained film's.", "hse06_gap_eV": 4.63, "r2scan_rvv10_gap_without_spin_orbit_coupling_eV": 3.53, "spin_orbit_coupling_included": true, "bare_ionisation_energy_eV": 7.95, "bare_electron_affinity_eV": 3.32}, "fit": "3 cells of Ga₂O₃(0001) on 2 of In₂Ge₂O₇(010), with [1-210] along [001], in 64.6 Å² and 230 atoms; the film is strained by +1.8% and −1.8% in the plane and +0.1% along its normal", "values": {"valence_offset_eV": 0.09, "conduction_offset_eV": 0.85, "work_of_separation_J_per_m2": 1.97, "shortest_distance_across_A": 1.85, "interface_dipole_eV": -0.21, "alignment": "between types I and II, as the two valence edges are nearly level"}, "standard_errors": {}, "definitions": {"valence_offset_eV": "The film's valence edge less the substrate's.", "conduction_offset_eV": "The film's conduction edge less the substrate's.", "work_of_separation_J_per_m2": "The energy to part the interface into two relaxed slabs, with the film still strained.", "shortest_distance_across_A": "The shortest distance between an atom of the substrate and one of the film.", "interface_dipole_eV": "How far joining raises the film's levels against the substrate's, from where a common vacuum level puts them."}, "search": ["the learned potential PET-MAD, with D3's dispersion, relaxed 32 placings, and has a work of separation of 1.91 J/m² for this one", "In₂Ge₂O₇ ends, before relaxing and in one cell of its face, in InO₂, Ge₂O₃ at 1.7 Å", "Ga₂O₃ ends, before relaxing and in one cell of its face, in Ga, O₃ at 0.8 Å, Ga at 1.6 Å, Ga at 2.2 Å"], "other_endings": [], "bonding": "shortest distance across 1.85 Å (Ga–O, the film's atom first); contacts within 1.17 times their covalent radii and 0.7 Å of both atoms' shortest: Ga–O 6.2 per nm² at 1.85–2.05 Å, O–In 6.2 per nm² at 2.18–2.27 Å", "structure": {"cell_A": [[4.938, 0.0, 0.0], [2.082, 13.077, 0.0], [0.0, 0.0, 51.84]], "symbols": "In O O Ge Ge O O O O O In In O O Ge Ge O O O O O In In O O Ge Ge O O O O O In In O O Ge Ge O O O O O In In O O Ge Ge O O O O O In In O O Ge Ge O O O O O In In O O Ge Ge O O O O O In In O O Ge Ge O O O O O In In O O Ge Ge O O O O O In In O O Ge Ge O O O O O In Ga O O O Ga Ga O O O Ga Ga O O O Ga Ga O O O Ga Ga O O O Ga Ga O O O Ga Ga O O O Ga Ga O O O Ga Ga O O O Ga Ga O O O Ga Ga O O O Ga Ga O O O Ga Ga O O O Ga Ga O O O Ga Ga O O O Ga Ga O O O Ga Ga O O O Ga Ga O O O Ga Ga O O O Ga Ga O O O Ga Ga O O O Ga Ga O O O Ga Ga O O O Ga Ga O O O Ga", "substrate_atoms": 110, "positions_from_the_learned_potential_A": [[4.22, 3.27, 6.81], [0.71, 1.85, 6.6], [2.79, 4.69, 6.59], [1.89, 5.06, 8.06], [1.62, 1.48, 8.06], [2.47, 0.0, 7.68], [5.45, 4.0, 8.36], [3.0, 2.54, 8.36], [2.84, 5.07, 9.54], [0.67, 1.47, 9.54], [4.22, 3.27, 9.96], [4.94, 0.0, 10.9], [4.9, 4.84, 11.19], [3.55, 1.7, 11.18], [2.55, 1.73, 12.62], [0.96, 4.81, 12.62], [1.76, 3.27, 12.62], [1.22, 0.59, 12.62], [2.29, 5.95, 12.62], [3.52, 1.7, 14.08], [4.93, 4.84, 14.08], [4.94, 0.0, 14.32], [4.22, 3.27, 15.32], [0.71, 1.57, 15.56], [2.8, 4.97, 15.56], [1.83, 5.0, 17.02], [1.68, 1.54, 17.02], [2.47, 0.0, 17.02], [5.44, 3.86, 17.02], [3.01, 2.68, 17.02], [2.8, 4.97, 18.49], [0.71, 1.57, 18.49], [4.22, 3.27, 18.73], [4.94, 0.0, 19.72], [4.93, 4.84, 19.96], [3.52, 1.7, 19.96], [2.55, 1.73, 21.43], [0.96, 4.81, 21.43], [1.76, 3.27, 21.43], [1.22, 0.59, 21.43], [2.29, 5.95, 21.43], [3.52, 1.7, 22.91], [4.94, 4.83, 22.88], [0.0, 0.02, 23.12], [4.27, 3.28, 24.17], [0.73, 1.56, 24.42], [2.81, 4.89, 24.31], [1.85, 5.08, 25.76], [1.7, 1.54, 25.88], [5.91, 6.51, 25.37], [5.45, 3.95, 25.89], [3.05, 2.67, 25.91], [2.92, 5.22, 27.14], [0.71, 1.78, 27.3], [4.11, 3.48, 27.58], [2.8, 9.81, 6.81], [4.22, 8.39, 6.6], [6.3, 11.22, 6.59], [5.4, 11.6, 8.06], [5.13, 8.02, 8.06], [1.04, 6.54, 7.68], [4.02, 10.54, 8.36], [1.57, 9.08, 8.36], [6.35, 11.6, 9.54], [4.18, 8.01, 9.54], [2.8, 9.81, 9.96], [3.51, 6.54, 10.9], [3.47, 11.38, 11.19], [2.12, 8.24, 11.18], [6.06, 8.27, 12.62], [4.47, 11.34, 12.62], [5.27, 9.81, 12.62], [4.73, 7.13, 12.62], [5.8, 12.49, 12.62], [2.09, 8.24, 14.08], [3.5, 11.38, 14.08], [3.51, 6.54, 14.32], [2.8, 9.81, 15.32], [4.22, 8.11, 15.56], [6.31, 11.5, 15.56], [5.34, 11.54, 17.02], [5.19, 8.07, 17.02], [5.98, 6.54, 17.02], [4.01, 10.4, 17.02], [1.58, 9.22, 17.02], [6.31, 11.5, 18.49], [4.22, 8.11, 18.49], [2.8, 9.81, 18.73], [3.51, 6.54, 19.72], [3.5, 11.38, 19.96], [2.09, 8.24, 19.96], [6.06, 8.27, 21.43], [4.47, 11.34, 21.43], [5.27, 9.81, 21.43], [4.73, 7.13, 21.43], [5.8, 12.49, 21.43], [2.07, 8.22, 22.88], [3.5, 11.39, 22.89], [3.51, 6.52, 23.12], [2.74, 9.8, 24.1], [4.2, 8.19, 24.25], [6.32, 11.53, 24.39], [5.34, 11.55, 25.84], [5.13, 8.0, 25.72], [4.55, 13.07, 26.02], [4.02, 10.39, 25.79], [1.56, 9.1, 25.82], [6.35, 11.29, 27.25], [3.99, 7.84, 27.07], [2.92, 9.65, 27.43], [3.46, 6.49, 45.25], [5.23, 6.41, 45.12], [2.6, 4.95, 45.11], [2.61, 8.05, 45.12], [5.89, 7.93, 44.23], [1.06, 5.02, 43.87], [1.78, 6.56, 42.89], [4.39, 7.92, 42.88], [1.71, 9.26, 42.86], [3.48, 6.45, 42.02], [5.92, 7.94, 41.46], [2.71, 7.8, 40.62], [5.0, 6.48, 40.62], [2.78, 5.15, 40.63], [1.06, 5.02, 39.8], [3.51, 6.47, 39.21], [4.2, 8.05, 38.38], [4.51, 5.01, 38.39], [1.78, 6.34, 38.38], [5.92, 7.91, 37.56], [1.08, 5.03, 36.97], [5.13, 9.25, 36.15], [2.48, 7.93, 36.14], [5.21, 6.6, 36.15], [3.48, 6.47, 35.32], [5.94, 7.92, 34.73], [4.29, 5.15, 33.9], [2.01, 6.47, 33.91], [4.22, 7.79, 33.88], [1.06, 5.05, 33.04], [3.53, 6.5, 32.43], [5.27, 6.31, 31.63], [2.64, 5.02, 31.6], [2.64, 8.07, 31.7], [5.95, 7.85, 30.58], [1.17, 5.02, 30.18], [1.86, 6.56, 29.36], [4.34, 7.85, 29.59], [1.81, 9.34, 29.28], [3.55, 6.51, 28.55], [1.12, 2.13, 45.25], [2.89, 2.05, 45.12], [0.26, 0.59, 45.11], [5.21, 3.69, 45.12], [3.55, 3.57, 44.23], [3.66, 0.66, 43.87], [4.38, 2.2, 42.89], [2.05, 3.56, 42.88], [4.31, 4.9, 42.86], [1.14, 2.09, 42.02], [3.58, 3.58, 41.46], [5.31, 3.44, 40.62], [2.66, 2.12, 40.62], [0.44, 0.79, 40.63], [3.65, 0.66, 39.8], [1.17, 2.11, 39.21], [1.86, 3.69, 38.38], [2.17, 0.65, 38.39], [4.38, 1.98, 38.38], [3.58, 3.55, 37.56], [3.67, 0.67, 36.97], [2.79, 4.89, 36.15], [5.08, 3.57, 36.14], [2.87, 2.24, 36.15], [1.14, 2.11, 35.32], [3.6, 3.56, 34.73], [1.95, 0.8, 33.94], [4.6, 2.12, 33.94], [1.87, 3.46, 33.89], [3.67, 0.64, 33.16], [1.18, 2.18, 32.53], [2.9, 2.02, 31.7], [0.25, 0.71, 31.75], [5.32, 3.7, 31.61], [3.6, 3.58, 30.76], [3.68, 0.69, 30.43], [4.38, 2.23, 29.46], [2.12, 3.51, 29.38], [4.47, 4.9, 29.19], [1.23, 1.91, 29.06], [5.8, 10.85, 45.25], [2.63, 10.77, 45.12], [4.94, 9.31, 45.11], [4.95, 12.41, 45.12], [3.3, 12.29, 44.23], [3.4, 9.38, 43.87], [4.12, 10.92, 42.89], [6.73, 12.27, 42.88], [1.97, 0.54, 42.86], [5.82, 10.81, 42.02], [3.33, 12.3, 41.46], [5.05, 12.15, 40.62], [2.4, 10.83, 40.62], [5.12, 9.51, 40.63], [3.4, 9.38, 39.8], [5.85, 10.83, 39.21], [6.54, 12.41, 38.38], [1.91, 9.37, 38.39], [4.12, 10.7, 38.38], [3.32, 12.27, 37.56], [3.42, 9.39, 36.97], [0.45, 0.53, 36.15], [4.82, 12.29, 36.14], [2.61, 10.96, 36.15], [5.82, 10.83, 35.32], [3.34, 12.28, 34.73], [1.69, 9.52, 33.92], [4.34, 10.81, 33.94], [6.56, 12.15, 33.91], [3.41, 9.36, 33.11], [5.86, 10.82, 32.51], [2.67, 10.7, 31.68], [4.98, 9.39, 31.61], [4.99, 12.38, 31.77], [3.28, 12.32, 30.86], [3.46, 9.32, 30.38], [4.03, 10.66, 29.1], [6.72, 12.35, 29.69], [2.07, 0.4, 29.55], [5.81, 10.97, 29.0]], "relaxed_positions_A": [[4.22, 3.27, 6.81], [0.71, 1.85, 6.6], [2.79, 4.69, 6.59], [1.89, 5.06, 8.06], [1.62, 1.48, 8.06], [2.47, 0.0, 7.68], [5.45, 4.0, 8.36], [3.0, 2.54, 8.36], [2.84, 5.07, 9.54], [0.67, 1.47, 9.54], [4.22, 3.27, 9.96], [4.94, 0.0, 10.9], [4.9, 4.84, 11.19], [3.55, 1.7, 11.18], [2.55, 1.73, 12.62], [0.96, 4.81, 12.62], [1.76, 3.27, 12.62], [1.22, 0.59, 12.62], [2.29, 5.95, 12.62], [3.52, 1.7, 14.08], [4.93, 4.84, 14.08], [4.94, 0.0, 14.32], [4.22, 3.27, 15.32], [0.71, 1.57, 15.56], [2.8, 4.97, 15.56], [1.83, 5.0, 17.02], [1.68, 1.54, 17.02], [2.47, 0.0, 17.02], [5.44, 3.86, 17.02], [3.01, 2.68, 17.02], [2.8, 4.97, 18.49], [0.71, 1.57, 18.49], [4.22, 3.27, 18.73], [4.94, 0.0, 19.72], [4.93, 4.84, 19.96], [3.52, 1.7, 19.96], [2.55, 1.73, 21.43], [0.96, 4.81, 21.43], [1.76, 3.27, 21.43], [1.22, 0.59, 21.43], [2.29, 5.95, 21.43], [3.53, 1.7, 22.9], [4.93, 4.82, 22.88], [0.0, 0.02, 23.13], [4.27, 3.28, 24.17], [0.73, 1.57, 24.42], [2.81, 4.89, 24.3], [1.84, 5.09, 25.76], [1.7, 1.54, 25.88], [5.91, 6.51, 25.33], [5.44, 3.96, 25.9], [3.05, 2.67, 25.91], [2.91, 5.23, 27.13], [0.71, 1.78, 27.3], [4.1, 3.48, 27.58], [2.8, 9.81, 6.81], [4.22, 8.39, 6.6], [6.3, 11.22, 6.59], [5.4, 11.6, 8.06], [5.13, 8.02, 8.06], [1.04, 6.54, 7.68], [4.02, 10.54, 8.36], [1.57, 9.08, 8.36], [6.35, 11.6, 9.54], [4.18, 8.01, 9.54], [2.8, 9.81, 9.96], [3.51, 6.54, 10.9], [3.47, 11.38, 11.19], [2.12, 8.24, 11.18], [6.06, 8.27, 12.62], [4.47, 11.34, 12.62], [5.27, 9.81, 12.62], [4.73, 7.13, 12.62], [5.8, 12.49, 12.62], [2.09, 8.24, 14.08], [3.5, 11.38, 14.08], [3.51, 6.54, 14.32], [2.8, 9.81, 15.32], [4.22, 8.11, 15.56], [6.31, 11.5, 15.56], [5.34, 11.54, 17.02], [5.19, 8.07, 17.02], [5.98, 6.54, 17.02], [4.01, 10.4, 17.02], [1.58, 9.22, 17.02], [6.31, 11.5, 18.49], [4.22, 8.11, 18.49], [2.8, 9.81, 18.73], [3.51, 6.54, 19.72], [3.5, 11.38, 19.96], [2.09, 8.24, 19.96], [6.06, 8.27, 21.43], [4.47, 11.34, 21.43], [5.27, 9.81, 21.43], [4.73, 7.13, 21.43], [5.8, 12.49, 21.43], [2.08, 8.23, 22.88], [3.5, 11.39, 22.89], [3.51, 6.52, 23.13], [2.74, 9.8, 24.1], [4.2, 8.19, 24.24], [6.31, 11.53, 24.39], [5.34, 11.54, 25.84], [5.13, 8.0, 25.71], [4.55, 13.07, 26.01], [4.01, 10.39, 25.79], [1.56, 9.09, 25.82], [6.35, 11.28, 27.25], [4.0, 7.83, 27.06], [2.92, 9.65, 27.43], [3.46, 6.49, 45.24], [5.23, 6.41, 45.11], [2.6, 4.95, 45.1], [2.62, 8.05, 45.11], [5.9, 7.93, 44.22], [1.06, 5.02, 43.86], [1.78, 6.56, 42.88], [4.39, 7.92, 42.87], [1.71, 9.26, 42.85], [3.49, 6.45, 42.01], [5.93, 7.94, 41.45], [2.71, 7.8, 40.61], [5.0, 6.48, 40.61], [2.79, 5.15, 40.62], [1.06, 5.02, 39.79], [3.52, 6.47, 39.2], [4.2, 8.05, 38.37], [4.51, 5.01, 38.38], [1.79, 6.34, 38.37], [5.92, 7.91, 37.55], [1.08, 5.03, 36.96], [5.14, 9.25, 36.13], [2.49, 7.93, 36.13], [5.21, 6.6, 36.14], [3.49, 6.47, 35.31], [5.94, 7.92, 34.72], [4.29, 5.15, 33.88], [2.01, 6.47, 33.89], [4.23, 7.79, 33.87], [1.07, 5.05, 33.04], [3.54, 6.5, 32.43], [5.27, 6.31, 31.62], [2.64, 5.02, 31.59], [2.64, 8.07, 31.69], [5.94, 7.85, 30.58], [1.18, 5.02, 30.18], [1.86, 6.57, 29.36], [4.33, 7.86, 29.58], [1.8, 9.34, 29.28], [3.55, 6.51, 28.56], [1.12, 2.14, 45.24], [2.89, 2.05, 45.11], [0.26, 0.59, 45.1], [5.21, 3.69, 45.11], [3.56, 3.57, 44.22], [3.66, 0.66, 43.86], [4.38, 2.21, 42.88], [2.05, 3.56, 42.87], [4.31, 4.9, 42.85], [1.15, 2.09, 42.01], [3.59, 3.58, 41.45], [5.31, 3.44, 40.61], [2.66, 2.12, 40.61], [0.45, 0.79, 40.62], [3.66, 0.66, 39.79], [1.17, 2.11, 39.2], [1.86, 3.69, 38.37], [2.17, 0.66, 38.38], [4.39, 1.98, 38.37], [3.58, 3.55, 37.55], [3.68, 0.67, 36.96], [2.8, 4.89, 36.13], [5.09, 3.57, 36.13], [2.87, 2.24, 36.14], [1.15, 2.11, 35.31], [3.6, 3.57, 34.72], [1.96, 0.81, 33.93], [4.6, 2.12, 33.92], [1.87, 3.47, 33.88], [3.67, 0.64, 33.15], [1.18, 2.18, 32.52], [2.9, 2.02, 31.69], [0.25, 0.71, 31.74], [5.32, 3.7, 31.61], [3.6, 3.58, 30.76], [3.68, 0.69, 30.42], [4.38, 2.23, 29.46], [2.12, 3.51, 29.38], [4.47, 4.91, 29.19], [1.23, 1.91, 29.06], [5.8, 10.85, 45.24], [2.63, 10.77, 45.11], [4.94, 9.31, 45.1], [4.96, 12.41, 45.11], [3.3, 12.29, 44.22], [3.4, 9.38, 43.86], [4.12, 10.92, 42.88], [6.73, 12.28, 42.87], [1.97, 0.54, 42.85], [5.83, 10.81, 42.01], [3.33, 12.3, 41.45], [5.05, 12.16, 40.61], [2.4, 10.84, 40.61], [5.13, 9.51, 40.62], [3.4, 9.38, 39.79], [5.86, 10.83, 39.2], [6.54, 12.41, 38.37], [1.92, 9.37, 38.38], [4.13, 10.7, 38.37], [3.32, 12.27, 37.55], [3.42, 9.39, 36.96], [0.46, 0.53, 36.13], [4.83, 12.29, 36.13], [2.61, 10.96, 36.14], [5.83, 10.83, 35.31], [3.34, 12.28, 34.72], [1.69, 9.52, 33.91], [4.34, 10.81, 33.92], [6.56, 12.15, 33.9], [3.41, 9.36, 33.11], [5.86, 10.82, 32.5], [2.67, 10.7, 31.67], [4.99, 9.39, 31.6], [5.0, 12.38, 31.75], [3.28, 12.32, 30.85], [3.46, 9.32, 30.38], [4.03, 10.67, 29.11], [6.72, 12.36, 29.67], [2.07, 0.41, 29.54], [5.8, 10.97, 29.01]], "largest_force_eV_per_A": 0.075}, "run_times": ["structure search with the learned potential PET-MAD and D3 (230 atoms): 550 s on 16 vCPUs (Intel Xeon).", "r²SCAN+rVV10 potentials and edges of a bulk crystal in our DFT code, 2 runs (10 to 11 atoms): 5 to 6 s each on 16 vCPUs (AMD EPYC).", "HSE06 band edges of a bulk crystal in our DFT code, 2 runs (10 to 11 atoms): 7 to 14 s each on 16 vCPUs (AMD EPYC, Intel Xeon).", "r²SCAN+rVV10 relaxation of a slab in our DFT code, 3 runs (110 to 230 atoms): 193 to 1,414 s each on 16 vCPUs (Intel Xeon).", "r²SCAN+rVV10 single point of a slab in our DFT code, 3 runs (110 to 230 atoms): 96 to 641 s each on 16 vCPUs (Intel Xeon)."]}